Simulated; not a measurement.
{"material": "amorphous Al₇₅Si₁₀Y₁₀Sc₅ oxide", "family": "silicate, aluminate and oxynitride glasses", "design": {"Al": 75, "Mg": 0, "Sr": 0, "La": 0, "Y": 10, "Sc": 5, "Ta": 0, "Ti": 0, "nitrogen": 0}, "nominal_atomic_percent": {"Al": 29.41, "Si": 3.92, "Y": 3.92, "Sc": 1.96, "O": 60.78}, "method": "One small cell of this glass, which a learned potential quenched from the melt. r²SCAN in the DFT code relaxed the atoms without spin, in a cell whose volume the potential had set, and HSE06 was run on the result. A gap lies between a cell's highest filled and lowest empty levels at Γ, so tail and defect states count. The formation energy is from the elements' crystals and O₂ and N₂ molecules, with no correction. The quench is many orders of magnitude faster than any real melt's, and the glass has no hydrogen or pores, so a deposited film may be denser or lighter. This composition may crystallise or unmix when it is really melted.", "check_against_measurements": "None of these values has been checked against measurements.", "atoms_in_the_cell": {"Al": 23, "O": 48, "Sc": 1, "Si": 3, "Y": 4}, "shows_crystalline_order": false, "formation_energy_ev_per_atom": -3.236, "r2scan_gap_ev": 4.116, "hse06_gap_ev": 5.203, "relaxation": {"converged": true, "steps": 5, "energy_change_ev": -0.045, "largest_force_left_ev_per_angstrom": 0.051}, "structure_from_the_learned_potential": {"cubic_cell_side_angstrom": 9.849, "positions_angstrom": {"Al": [[5.609, 5.099, 0.282], [9.339, 1.755, 3.242], [7.439, 7.837, 0.7], [7.929, 8.676, 3.984], [7.239, 1.444, 0.725], [5.341, 5.958, 5.194], [2.285, 0.889, 6.346], [2.012, 3.26, 4.032], [4.392, 2.986, 5.584], [9.276, 9.743, 1.299], [9.675, 4.505, 1.166], [4.585, 2.628, 2.292], [4.886, 0.398, 4.439], [1.528, 9.212, 9.025], [6.645, 3.066, 7.662], [5.681, 7.675, 7.748], [6.926, 4.941, 2.47], [0.71, 4.152, 8.631], [2.798, 8.323, 4.426], [7.206, 9.835, 6.422], [0.028, 8.009, 6.533], [0.255, 7.194, 2.534], [1.767, 1.94, 1.147]], "O": [[1.201, 2.154, 2.881], [8.832, 7.089, 3.755], [6.734, 6.15, 1.208], [8.552, 4.321, 2.507], [3.941, 5.751, 0.409], [6.993, 7.323, 8.881], [3.513, 1.922, 0.995], [3.314, 3.811, 2.958], [2.298, 7.76, 9.692], [6.521, 9.744, 4.759], [1.633, 7.86, 5.73], [7.769, 9.666, 0.334], [1.834, 7.822, 3.036], [4.899, 2.13, 4.08], [5.705, 3.897, 1.651], [0.584, 0.863, 6.046], [6.509, 5.296, 4.089], [2.667, 2.488, 5.533], [2.622, 0.487, 8.055], [5.027, 8.974, 0.41], [9.11, 2.641, 4.755], [4.259, 4.695, 5.774], [5.182, 2.284, 6.957], [6.305, 6.754, 6.396], [7.954, 1.538, 6.893], [7.664, 4.118, 6.618], [2.075, 5.324, 8.372], [5.841, 9.394, 7.444], [6.537, 2.113, 9.176], [8.452, 8.748, 5.783], [0.918, 5.694, 1.837], [1.292, 4.78, 4.537], [8.708, 1.84, 1.58], [9.095, 9.838, 3.176], [5.859, 1.159, 1.854], [9.134, 4.933, 9.358], [0.214, 8.712, 8.081], [1.025, 0.385, 0.607], [1.019, 3.341, 0.356], [6.749, 8.496, 2.408], [9.217, 7.925, 1.214], [6.176, 4.602, 8.6], [9.53, 6.231, 6.653], [3.894, 6.866, 4.503], [3.399, 9.783, 5.316], [4.03, 6.977, 7.861], [4.298, 9.294, 3.06], [0.333, 3.174, 7.25]], "Sc": [[7.85, 5.732, 7.867]], "Si": [[5.435, 9.37, 1.903], [9.403, 2.085, 6.31], [3.053, 6.501, 9.073]], "Y": [[2.313, 5.817, 6.154], [2.961, 5.925, 2.497], [4.666, 0.877, 8.886], [8.778, 5.025, 4.867]]}}, "structure_relaxed_by_dft": {"cubic_cell_side_angstrom": 9.849, "positions_angstrom": {"Al": [[5.61, 5.105, 0.271], [9.333, 1.756, 3.246], [7.429, 7.851, 0.693], [7.934, 8.676, 3.984], [7.251, 1.46, 0.728], [5.331, 5.963, 5.192], [2.291, 0.878, 6.352], [2.009, 3.251, 4.042], [4.389, 2.998, 5.597], [9.271, 9.742, 1.288], [9.674, 4.479, 1.169], [4.581, 2.626, 2.288], [4.887, 0.404, 4.436], [1.524, 9.202, 9.029], [6.637, 3.088, 7.669], [5.689, 7.666, 7.736], [6.918, 4.947, 2.464], [0.72, 4.151, 8.637], [2.785, 8.319, 4.421], [7.219, 9.837, 6.426], [0.028, 8.015, 6.531], [0.24, 7.195, 2.527], [1.773, 1.928, 1.157]], "O": [[1.202, 2.14, 2.892], [8.831, 7.084, 3.758], [6.727, 6.155, 1.208], [8.548, 4.338, 2.515], [3.939, 5.753, 0.399], [6.996, 7.322, 8.871], [3.518, 1.912, 0.986], [3.302, 3.802, 2.959], [2.307, 7.759, 9.701], [6.522, 9.763, 4.766], [1.629, 7.862, 5.726], [7.768, 9.682, 0.337], [1.824, 7.81, 3.03], [4.89, 2.138, 4.088], [5.695, 3.903, 1.642], [0.594, 0.841, 6.05], [6.493, 5.288, 4.082], [2.671, 2.487, 5.551], [2.63, 0.473, 8.057], [5.038, 8.971, 0.417], [9.126, 2.635, 4.773], [4.259, 4.7, 5.785], [5.179, 2.286, 6.964], [6.312, 6.762, 6.378], [7.977, 1.531, 6.912], [7.647, 4.141, 6.623], [2.06, 5.348, 8.367], [5.853, 9.393, 7.454], [6.534, 2.124, 9.182], [8.455, 8.75, 5.777], [0.906, 5.692, 1.828], [1.277, 4.768, 4.529], [8.723, 1.862, 1.573], [9.091, 9.839, 3.16], [5.871, 1.164, 1.857], [9.135, 4.913, 9.36], [0.216, 8.687, 8.09], [1.021, 0.386, 0.602], [1.037, 3.337, 0.363], [6.744, 8.49, 2.414], [9.209, 7.931, 1.206], [6.175, 4.62, 8.589], [9.521, 6.231, 6.637], [3.875, 6.856, 4.489], [3.411, 9.773, 5.321], [4.029, 6.985, 7.858], [4.305, 9.304, 3.056], [0.347, 3.158, 7.26]], "Sc": [[7.863, 5.737, 7.876]], "Si": [[5.447, 9.378, 1.904], [9.42, 2.063, 6.322], [3.056, 6.51, 9.067]], "Y": [[2.291, 5.819, 6.137], [2.95, 5.917, 2.479], [4.684, 0.869, 8.888], [8.768, 5.028, 4.878]]}}, "run_times": ["a learned potential's quench at 7 K/ps in LAMMPS, 4 melts to a run, 4 runs (398 to 403 atoms): 2,789 to 3,790 s each on 4 vCPUs (AMD EPYC, Intel Xeon).", "a learned potential's quench of 6 small cells in LAMMPS (79 atoms): 315 s on 4 vCPUs (AMD EPYC).", "r²SCAN relaxation, 6 runs (79 atoms): 10 to 28 s each on 16 vCPUs (AMD EPYC, Intel Xeon).", "r²SCAN single point, 6 runs (79 atoms): 5 to 12 s each on 16 vCPUs (AMD EPYC, Intel Xeon).", "HSE06 single point, 6 runs (79 atoms): 11 to 34 s each on 16 vCPUs (AMD EPYC, Intel Xeon)."]}